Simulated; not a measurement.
{"subject": "Diffusion of H along the Σ7 (0001) twist boundary of Ru (hcp)", "series": ["Solutes and the host's own atoms diffusing along the Σ7 (0001) twist boundary of Ru (hcp), in which the moving element changes", "Diffusion of H along grain boundaries of Ru (hcp), in which the boundary changes", "Diffusion of H along the Σ7 (0001) twist boundary of metals, in which the host changes"], "method": "Plane-wave PAW r²SCAN, at a cutoff of 510 eV, with no spin–orbit coupling, zero-point energy, tunnelling or entropy. The periodic cell has 252 sites and one defect, 12.4 Å from its images. Its size is fixed, as are the atoms at its second boundary, 12.9 Å away. The perfect crystal's cell has 96 sites, and meshes that are about as dense. A learned potential proposed the defect's forms and the hops between them, some of several atoms at once, within about 4.5 Å of the boundary. An optimiser of ours then relaxed on r²SCAN's forces the forms that might be lowest, and the forms and saddles of the lowest routes, aiming at 0.03 eV/Å, on 4 k-points and with a Gaussian smearing of 0.25 eV. Those runs had no spin. Hops in which atoms pass from site to site in a ring round the cell were left out. Each relaxed hop was traced from end to end, in steps that move no atom by more than about 0.7 Å, so a short one may have no points but its ends and its top. No frequencies were calculated. Each energy is a single point on 20 k-points, with a search for lower electronic states, extrapolated from a smearing of 0.15 eV. There the program solves a few k-points and interpolates to the rest, and the search's trials take a coarser mesh. The other methods are such single points on r²SCAN's deciding structures, on 20 k-points, scaled to their own volume of Ru: PBEsol (480 eV, lengths × 0.9954) and RPBE (480 eV, lengths × 1.0116). Lengths, charges and moments are r²SCAN's. A route is a chain of hops that carries H on without end, at least partly along the named direction, and its migration barrier is its highest point over that defect's lowest form. Each activation energy counts from the lowest state in its own cell, so where the boundary binds the mover it can have a higher one than the crystal and still carry more. An activation energy adds the cost of forming that defect from the lowest state of H in the same cell, with the host's atoms taken from or given to the perfect crystal. H was made to travel only as an interstitial.", "known_errors": "In random cases without a gap, a second search, twice as hard and on another potential, changed the easiest direction's value by 0.03 eV on average (2% of the mean value), and by over 0.1 eV in 4 of 32, and the other direction's by 0.02 eV on average (1% of the mean value), and by over 0.1 eV in 3 of 32. In tests, mostly of metals' grain boundaries, a new search in a cell of about twice the area changed the easiest direction's value by 0.15 eV on average (8% of the mean value), and by over 0.1 eV in 7 of 12, and the other direction's by 0.13 eV on average (6% of the mean value), and by over 0.1 eV in 3 of 11. One ordered boundary or interface at 0 K isn't a real one, which is more disordered and has many routes.", "lab_check": "This sort missed its lab check, of activation energies in metals. Differences between guests in one metal were off by 0.41 eV, or 148% of their measured size. Differences between metals' self-diffusion were off by 0.50 eV, or 54% of their measured size. Most guests' measurements are of the triple product, which includes segregation, and were compared with the route's top over the guest in the perfect crystal. The median of three of our higher-energy boundaries stood for a polycrystal. Each was taken in its easiest direction, though a real polycrystal needs the harder ones too.", "clean_boundary": {"method": "r²SCAN", "crystal": "hcp", "sigma": 7, "disorientation_deg": 21.79, "energy_J_m2": 1.159, "excess_volume_A": 0.14, "work_of_separation_J_m2": 4.52, "roomiest_hole_radius_A": 1.98, "roomiest_hole_radius_in_the_bulk_A": 1.89, "repeat_in_coincidence_cells": 1, "found_by": "A search of 5,149 trials on interatomic potentials, ranked by the learned PET-MAD, varied the grains' slide, the boundary's number of atoms and its repeat, at the crystal's composition. r²SCAN relaxed the lowest candidates, and this is the lowest of those that ended soundly, or the simplest that ties with it. Another form lies within 3% of its energy."}, "in_the_perfect_crystal": [{"defect": "H on a site", "searched": {"PET-MAD": {"starts": 5, "forms": 1}, "r²SCAN": {"forms": 1}}, "forms": [{"form": "A", "H": {"neighbours_A": {"Ru": [1.92, 1.93, 1.98, 1.98, 2.4]}, "next_atom_beyond_those_A": 3.05, "Voronoi_volume_A3": 11.5, "from_the_nearest_Ru_site_A": 1.4, "Bader_charge_e": -0.18}, "over_the_lowest_form_eV": {"r²SCAN": 0.0}}], "lowest_form_over_the_lowest_state_of_H_here_eV": {"r²SCAN": 2.39, "PBEsol": 2.6, "RPBE": 2.27}}, {"defect": "H as an interstitial", "searched": {"PET-MAD": {"starts": 23, "forms": 2, "paths": 16}, "r²SCAN": {"forms": 1, "paths": 1}}, "forms": [{"form": "A", "H": {"neighbours_A": {"Ru": [1.93, 1.93, 1.93, 1.93, 1.93, 1.93]}, "next_atom_beyond_those_A": 3.31, "Voronoi_volume_A3": 7.2, "Bader_charge_e": -0.23}, "over_the_lowest_form_eV": {"r²SCAN": 0.0}}], "lowest_form_over_the_lowest_state_of_H_here_eV": {"r²SCAN": 0.0, "PBEsol": 0.0, "RPBE": 0.0}, "main_hops": [{"hop": 1, "between_forms": ["A", "A"], "atoms_that_move_A": [["H", 2.13]], "H_at_the_top": {"neighbours_A": {"Ru": [1.67, 1.67, 1.67]}, "next_atom_beyond_those_A": 2.65, "Voronoi_volume_A3": 8.2, "Bader_charge_e": -0.23}, "top_over_its_two_ends_eV": {"r²SCAN": [0.52, 0.52]}, "top_over_the_lowest_form_eV": {"r²SCAN": 0.52}}], "lowest_route_in_any_direction": {"hops_in_a_repeat": 2, "repeat_A": 4.26, "highest_hop": 1, "migration_barrier_eV": {"r²SCAN": 0.52, "PBEsol": 0.58, "RPBE": 0.49}}}], "at_the_boundary": [{"defect": "H on a site", "searched": {"PET-MAD": {"starts": 22, "forms": 8}, "r²SCAN": {"forms": 2}}, "forms": [{"form": "A", "H": {"height_A": 0.76, "neighbours_A": {"Ru": [1.83, 1.88, 1.96]}, "next_atom_beyond_those_A": 2.74, "Voronoi_volume_A3": 12.5, "from_the_nearest_Ru_site_A": 1.25, "Bader_charge_e": -0.22}, "over_the_lowest_form_eV": {"r²SCAN": 0.0}}], "lowest_form_over_the_lowest_state_of_H_here_eV": {"r²SCAN": 1.61, "PBEsol": 1.82, "RPBE": 1.54}}, {"defect": "H as an interstitial", "searched": {"PET-MAD": {"starts": 73, "forms": 21, "paths": 243}, "r²SCAN": {"forms": 5, "paths": 3, "further_tops_looked_at": 8}}, "forms": [{"form": "A", "H": {"height_A": 0.0, "neighbours_A": {"Ru": [2.01, 2.01, 2.01, 2.01, 2.01, 2.01]}, "next_atom_beyond_those_A": 3.32, "Voronoi_volume_A3": 8.5, "Bader_charge_e": -0.24}, "over_the_lowest_form_eV": {"r²SCAN": 0.0}}, {"form": "B", "H": {"height_A": 0.15, "neighbours_A": {"Ru": [1.88, 1.88, 1.92, 1.95, 1.98]}, "next_atom_beyond_those_A": 2.48, "Voronoi_volume_A3": 8.1, "Bader_charge_e": -0.23}, "over_the_lowest_form_eV": {"r²SCAN": 0.14}}, {"form": "C", "H": {"height_A": 0.02, "neighbours_A": {"Ru": [1.87, 1.88, 1.89, 1.92, 2.24, 2.3]}, "next_atom_beyond_those_A": 3.02, "Voronoi_volume_A3": 8.4, "Bader_charge_e": -0.22}, "over_the_lowest_form_eV": {"r²SCAN": 0.22}}, {"form": "D", "H": {"height_A": 0.53, "neighbours_A": {"Ru": [1.76, 1.77, 1.77, 1.77]}, "next_atom_beyond_those_A": 2.76, "Voronoi_volume_A3": 8.4, "Bader_charge_e": -0.29}, "over_the_lowest_form_eV": {"r²SCAN": 0.43}}], "lowest_form_over_the_lowest_state_of_H_here_eV": {"r²SCAN": 0.0, "PBEsol": 0.0, "RPBE": 0.0}, "main_hops": [{"hop": 1, "between_forms": ["B", "B"], "atoms_that_move_A": [["H", 1.79]], "H_at_the_top": {"height_A": 0.0, "neighbours_A": {"Ru": [1.85, 1.85, 1.86, 1.86]}, "next_atom_beyond_those_A": 2.46, "Voronoi_volume_A3": 8.2, "Bader_charge_e": -0.2}, "top_over_its_two_ends_eV": {"r²SCAN": [0.07, 0.07]}, "top_over_the_lowest_form_eV": {"r²SCAN": 0.21}}, {"hop": 2, "between_forms": ["B", "C"], "atoms_that_move_A": [["H", 1.85]], "H_at_the_top": {"height_A": 0.19, "neighbours_A": {"Ru": [1.72, 1.75, 1.79]}, "next_atom_beyond_those_A": 2.39, "Voronoi_volume_A3": 8.5, "Bader_charge_e": -0.21}, "top_over_its_two_ends_eV": {"r²SCAN": [0.27, 0.19]}, "top_over_the_lowest_form_eV": {"r²SCAN": 0.41}}, {"hop": 3, "between_forms": ["D", "B"], "atoms_that_move_A": [["H", 1.57]], "H_at_the_top": {"height_A": 0.35, "neighbours_A": {"Ru": [1.7, 1.7, 1.7]}, "next_atom_beyond_those_A": 2.28, "Voronoi_volume_A3": 8.6, "Bader_charge_e": -0.26}, "top_over_its_two_ends_eV": {"r²SCAN": [0.18, 0.46]}, "top_over_the_lowest_form_eV": {"r²SCAN": 0.6}}], "lowest_route_along_[3-1-20]": {"hops_in_a_repeat": 5, "repeat_A": {"[3-1-20]": 6.2, "[-15-40]": 3.58}, "highest_hop": 3, "migration_barrier_eV": {"r²SCAN": 0.6, "PBEsol": 0.69, "RPBE": 0.56}}, "lowest_route_along_[-15-40]": {"hops_in_a_repeat": 5, "repeat_A": {"[3-1-20]": 6.2, "[-15-40]": 3.58}, "highest_hop": 3, "migration_barrier_eV": {"r²SCAN": 0.6, "PBEsol": 0.69, "RPBE": 0.56}}}], "result": {"in the perfect crystal": {"carried_in_r²SCAN_by": "H as an interstitial", "activation_energy_eV": {"r²SCAN": 0.52, "PBEsol": 0.58, "RPBE": 0.49}}, "along [3-1-20]": {"carried_in_r²SCAN_by": "H as an interstitial", "activation_energy_eV": {"r²SCAN": 0.6, "PBEsol": 0.69, "RPBE": 0.56}}, "along [-15-40]": {"carried_in_r²SCAN_by": "H as an interstitial", "activation_energy_eV": {"r²SCAN": 0.6, "PBEsol": 0.69, "RPBE": 0.56}}, "segregation_energy_eV_negative_if_bound": {"r²SCAN": -0.21, "PBEsol": -0.23, "RPBE": -0.19}, "easiest_top_over_the_lowest_state_in_the_perfect_crystal_eV": {"r²SCAN": 0.4, "PBEsol": 0.46, "RPBE": 0.37}, "easiest_direction_less_the_perfect_crystal_eV": {"r²SCAN": 0.09, "PBEsol": 0.1, "RPBE": 0.07}, "agreement": "The methods agree on the sign. In r²SCAN, PBEsol and RPBE the activation energy is higher along the boundary. They span 0.03 eV, or 30% of the largest.", "with_the_segregation_energy_counted": {"about": "That difference plus the segregation energy is the change in the activation energy of the flux of H, while it's dilute and in equilibrium with the perfect crystal. A strongly bound one soon fills its sites, and then gains less.", "easiest_direction_less_the_perfect_crystal_eV": {"r²SCAN": -0.12, "PBEsol": -0.12, "RPBE": -0.12}, "agreement": "The methods agree on the sign. In r²SCAN, PBEsol and RPBE that flux has a lower activation energy along the boundary. They span 0.00 eV, or 0% of the largest."}, "log10_rates": {"about": "The common logarithm of (kT/h) exp(−E/kT), per second, with that activation energy as E. The prefactor is assumed, and entropies and correlation are left out, so it may be off by a few powers of ten.", "at_100_C": {"easiest direction": {"r²SCAN": 4.8, "PBEsol": 3.6, "RPBE": 5.3, "spread": 1.7}, "perfect crystal": {"r²SCAN": 5.9, "PBEsol": 5.1, "RPBE": 6.3, "spread": 1.2}}, "at_400_C": {"easiest direction": {"r²SCAN": 8.7, "PBEsol": 8.0, "RPBE": 9.0, "spread": 1.0}, "perfect crystal": {"r²SCAN": 9.3, "PBEsol": 8.8, "RPBE": 9.5, "spread": 0.7}}}}, "structures": {"of": "H as an interstitial, at the boundary, relaxed in r²SCAN", "cell_A": [[12.3917, 0.0, 0.0], [-6.1959, 10.7316, 0.0], [0.0, 0.0, 25.8435]], "boundary_at_z_A": 12.92, "symbols": "Ru Ru Ru Ru Ru Ru Ru Ru Ru Ru Ru Ru Ru Ru Ru Ru Ru Ru Ru Ru Ru Ru Ru Ru Ru Ru Ru Ru Ru Ru Ru Ru Ru Ru Ru Ru Ru Ru Ru Ru Ru Ru Ru Ru Ru Ru Ru Ru Ru Ru Ru Ru Ru Ru Ru Ru Ru Ru Ru Ru Ru Ru Ru Ru Ru Ru Ru Ru Ru Ru Ru Ru Ru Ru Ru Ru Ru Ru Ru Ru Ru Ru Ru Ru Ru Ru Ru Ru Ru Ru Ru Ru Ru Ru Ru Ru Ru Ru Ru Ru Ru Ru Ru Ru Ru Ru Ru Ru Ru Ru Ru Ru Ru Ru Ru Ru Ru Ru Ru Ru Ru Ru Ru Ru Ru Ru Ru Ru Ru Ru Ru Ru Ru Ru Ru Ru Ru Ru Ru Ru Ru Ru Ru Ru Ru Ru Ru Ru Ru Ru Ru Ru Ru Ru Ru Ru Ru Ru Ru Ru Ru Ru Ru Ru Ru Ru Ru Ru Ru Ru Ru Ru Ru Ru Ru Ru Ru Ru Ru Ru Ru Ru Ru Ru Ru Ru Ru Ru Ru Ru Ru Ru Ru Ru Ru Ru Ru Ru Ru Ru Ru Ru Ru Ru Ru Ru Ru Ru Ru Ru Ru Ru Ru Ru Ru Ru Ru Ru Ru Ru Ru Ru Ru Ru Ru Ru Ru Ru Ru Ru Ru Ru Ru Ru Ru Ru Ru Ru Ru Ru Ru Ru Ru Ru Ru Ru Ru Ru Ru Ru Ru Ru H", "lowest_form_A": [[2.06, 3.58, 1.09], [-0.6, 4.1, 1.16], [-2.34, 2.05, 1.16], [-3.25, 4.58, 1.16], [0.36, 1.55, 1.19], [1.16, 6.06, 1.19], [4.67, 3.12, 1.19], [-4.67, 3.12, 24.66], [-0.36, 1.55, 24.66], [-1.16, 6.06, 24.66], [2.34, 2.05, 24.69], [3.25, 4.58, 24.69], [0.6, 4.1, 24.69], [-2.06, 3.58, 24.75], [8.26, 7.15, 1.09], [5.6, 7.68, 1.16], [3.85, 5.62, 1.16], [2.94, 8.16, 1.16], [6.56, 5.12, 1.19], [7.35, 9.64, 1.19], [10.87, 6.7, 1.19], [1.52, 6.7, 24.66], [5.83, 5.12, 24.66], [5.04, 9.64, 24.66], [8.54, 5.62, 24.69], [9.45, 8.16, 24.69], [6.8, 7.68, 24.69], [4.13, 7.15, 24.75], [2.06, 10.73, 1.09], [-0.6, 11.26, 1.16], [-2.34, 9.2, 1.16], [-3.25, 11.74, 1.16], [0.36, 8.7, 1.19], [1.16, 13.22, 1.19], [4.67, 10.27, 1.19], [-4.67, 10.27, 24.66], [-0.36, 8.7, 24.66], [-1.16, 13.22, 24.66], [2.34, 9.2, 24.69], [3.25, 11.74, 24.69], [0.6, 11.26, 24.69], [-2.06, 10.73, 24.75], [-4.71, 4.07, 3.25], [-1.17, 1.04, 3.25], [-0.32, 5.62, 3.25], [3.24, 2.55, 3.26], [0.59, 3.08, 3.26], [2.37, 5.11, 3.26], [-2.07, 3.58, 3.3], [2.07, 3.58, 5.36], [-2.36, 2.05, 5.38], [-0.59, 4.09, 5.38], [-3.24, 4.6, 5.38], [0.3, 1.53, 5.39], [1.18, 6.13, 5.39], [4.72, 3.07, 5.39], [-0.3, 5.62, 7.53], [-1.18, 1.03, 7.52], [-4.72, 4.08, 7.53], [2.36, 5.11, 7.54], [0.59, 3.07, 7.54], [3.24, 2.56, 7.54], [-2.07, 3.58, 7.56], [2.06, 3.58, 9.62], [-3.24, 4.6, 9.67], [-0.59, 4.08, 9.66], [-2.37, 2.05, 9.66], [4.71, 3.08, 9.67], [1.17, 6.11, 9.67], [0.31, 1.54, 9.66], [-0.37, 5.61, 11.74], [-1.18, 1.09, 11.71], [-4.67, 4.03, 11.74], [0.6, 3.05, 11.77], [2.34, 5.11, 11.77], [3.25, 2.57, 11.77], [-2.07, 3.58, 11.82], [2.06, 3.58, 14.02], [-2.34, 5.11, 14.08], [-3.25, 2.57, 14.08], [-0.6, 3.05, 14.08], [4.67, 4.03, 14.11], [0.37, 5.61, 14.11], [1.18, 1.09, 14.13], [-0.31, 1.54, 16.19], [-1.17, 6.11, 16.18], [-4.71, 3.08, 16.18], [3.24, 4.6, 16.18], [0.59, 4.08, 16.18], [2.37, 2.05, 16.18], [-2.06, 3.58, 16.22], [2.06, 3.58, 18.29], [-3.24, 2.56, 18.31], [-0.59, 3.07, 18.31], [-2.36, 5.11, 18.3], [1.18, 1.03, 18.32], [0.3, 5.62, 18.32], [4.72, 4.08, 18.32], [-1.18, 6.13, 20.45], [-0.3, 1.53, 20.45], [-4.72, 3.07, 20.45], [3.24, 4.6, 20.46], [0.59, 4.09, 20.46], [2.36, 2.05, 20.46], [-2.07, 3.58, 20.48], [2.06, 3.58, 22.55], [-3.24, 2.55, 22.59], [-0.59, 3.08, 22.59], [-2.37, 5.1, 22.59], [0.31, 5.62, 22.59], [1.17, 1.04, 22.59], [4.71, 4.07, 22.59], [1.48, 7.65, 3.25], [5.03, 4.62, 3.25], [5.88, 9.2, 3.25], [9.43, 6.13, 3.26], [6.79, 6.65, 3.26], [8.56, 8.68, 3.26], [4.13, 7.16, 3.3], [8.26, 7.15, 5.36], [3.83, 5.62, 5.38], [5.6, 7.66, 5.38], [2.95, 8.18, 5.38], [6.5, 5.11, 5.39], [7.37, 9.7, 5.39], [10.91, 6.65, 5.39], [5.89, 9.2, 7.52], [5.02, 4.61, 7.53], [1.48, 7.66, 7.53], [8.56, 8.68, 7.54], [6.79, 6.64, 7.54], [9.44, 6.13, 7.54], [4.13, 7.15, 7.56], [8.26, 7.15, 9.62], [2.96, 8.18, 9.66], [5.6, 7.65, 9.66], [3.83, 5.63, 9.66], [10.91, 6.66, 9.67], [7.37, 9.69, 9.66], [6.51, 5.11, 9.67], [5.84, 9.17, 11.71], [5.04, 4.67, 11.74], [1.52, 7.61, 11.74], [6.8, 6.63, 11.77], [8.54, 8.68, 11.77], [9.45, 6.15, 11.77], [4.13, 7.15, 11.82], [8.26, 7.15, 14.02], [3.85, 8.68, 14.08], [2.94, 6.15, 14.08], [5.59, 6.63, 14.08], [10.87, 7.61, 14.11], [6.55, 9.16, 14.13], [7.35, 4.67, 14.11], [5.88, 5.11, 16.18], [5.02, 9.69, 16.19], [1.49, 6.66, 16.18], [9.43, 8.18, 16.18], [6.79, 7.65, 16.18], [8.56, 5.63, 16.18], [4.13, 7.15, 16.22], [8.26, 7.15, 18.29], [2.95, 6.13, 18.3], [5.6, 6.64, 18.31], [3.83, 8.68, 18.31], [7.37, 4.6, 18.32], [6.5, 9.2, 18.32], [10.91, 7.66, 18.32], [5.02, 9.7, 20.45], [5.89, 5.11, 20.45], [1.48, 6.65, 20.45], [9.44, 8.18, 20.46], [6.79, 7.66, 20.46], [8.56, 5.62, 20.46], [4.13, 7.15, 20.48], [8.26, 7.15, 22.55], [2.96, 6.13, 22.59], [5.6, 6.65, 22.59], [3.83, 8.68, 22.59], [6.51, 9.2, 22.59], [7.37, 4.62, 22.59], [10.91, 7.65, 22.59], [-4.71, 11.23, 3.25], [-1.17, 8.19, 3.25], [-0.32, 12.78, 3.25], [3.24, 9.71, 3.26], [0.59, 10.23, 3.26], [2.37, 12.26, 3.26], [-2.06, 10.73, 3.3], [2.06, 10.73, 5.36], [-2.36, 9.2, 5.38], [-0.59, 11.24, 5.38], [-3.24, 11.75, 5.38], [0.3, 8.69, 5.39], [1.18, 13.28, 5.39], [4.72, 10.23, 5.39], [-0.3, 12.78, 7.53], [-1.18, 8.18, 7.53], [-4.72, 11.24, 7.52], [2.36, 12.26, 7.54], [0.59, 10.22, 7.54], [3.24, 9.71, 7.54], [-2.06, 10.73, 7.56], [2.06, 10.73, 9.62], [-3.23, 11.76, 9.66], [-0.59, 11.23, 9.66], [-2.37, 9.2, 9.66], [4.71, 10.23, 9.66], [1.17, 13.27, 9.67], [0.32, 8.69, 9.67], [-0.37, 12.76, 11.74], [-1.16, 8.24, 11.74], [-4.66, 11.2, 11.71], [0.6, 10.2, 11.77], [2.34, 12.26, 11.77], [3.25, 9.72, 11.76], [-2.06, 10.73, 11.82], [2.06, 10.73, 14.02], [-2.34, 12.26, 14.08], [-3.25, 9.72, 14.08], [-0.6, 10.2, 14.08], [4.66, 11.2, 14.13], [0.37, 12.76, 14.11], [1.15, 8.24, 14.11], [-0.32, 8.69, 16.18], [-1.17, 13.27, 16.18], [-4.71, 10.23, 16.19], [3.23, 11.76, 16.18], [0.59, 11.23, 16.18], [2.37, 9.2, 16.18], [-2.06, 10.73, 16.22], [2.06, 10.73, 18.29], [-3.24, 9.71, 18.3], [-0.59, 10.22, 18.3], [-2.36, 12.26, 18.31], [1.18, 8.18, 18.32], [0.3, 12.78, 18.32], [4.72, 11.24, 18.32], [-1.18, 13.28, 20.45], [-0.3, 8.69, 20.45], [-4.72, 10.23, 20.45], [3.24, 11.75, 20.46], [0.59, 11.24, 20.46], [2.36, 9.2, 20.46], [-2.06, 10.73, 20.48], [2.06, 10.73, 22.55], [-3.24, 9.7, 22.59], [-0.59, 10.23, 22.59], [-2.37, 12.26, 22.59], [0.31, 12.77, 22.59], [1.17, 8.19, 22.59], [4.71, 11.23, 22.59], [0.0, 0.0, 12.92]], "top_of_the_easiest_route_A": [[2.06, 3.58, 1.09], [-0.6, 4.1, 1.16], [-2.34, 2.05, 1.16], [-3.25, 4.58, 1.16], [0.36, 1.55, 1.19], [1.16, 6.06, 1.19], [4.67, 3.12, 1.19], [-4.67, 3.12, 24.66], [-0.36, 1.55, 24.66], [-1.16, 6.06, 24.66], [2.34, 2.05, 24.69], [3.25, 4.58, 24.69], [0.6, 4.1, 24.69], [-2.06, 3.58, 24.75], [8.26, 7.15, 1.09], [5.6, 7.68, 1.16], [3.85, 5.62, 1.16], [2.94, 8.16, 1.16], [6.56, 5.12, 1.19], [7.35, 9.64, 1.19], [10.87, 6.7, 1.19], [1.52, 6.7, 24.66], [5.83, 5.12, 24.66], [5.04, 9.64, 24.66], [8.54, 5.62, 24.69], [9.45, 8.16, 24.69], [6.8, 7.68, 24.69], [4.13, 7.15, 24.75], [2.06, 10.73, 1.09], [-0.6, 11.26, 1.16], [-2.34, 9.2, 1.16], [-3.25, 11.74, 1.16], [0.36, 8.7, 1.19], [1.16, 13.22, 1.19], [4.67, 10.27, 1.19], [-4.67, 10.27, 24.66], [-0.36, 8.7, 24.66], [-1.16, 13.22, 24.66], [2.34, 9.2, 24.69], [3.25, 11.74, 24.69], [0.6, 11.26, 24.69], [-2.06, 10.73, 24.75], [-4.71, 4.07, 3.25], [-1.17, 1.04, 3.25], [-0.32, 5.62, 3.25], [3.24, 2.55, 3.25], [0.59, 3.08, 3.25], [2.37, 5.1, 3.25], [-2.07, 3.58, 3.3], [2.07, 3.57, 5.36], [-2.36, 2.04, 5.38], [-0.59, 4.08, 5.38], [-3.24, 4.6, 5.38], [0.3, 1.53, 5.39], [1.18, 6.12, 5.39], [4.72, 3.07, 5.39], [-0.3, 5.62, 7.52], [-1.18, 1.02, 7.52], [-4.72, 4.08, 7.52], [2.36, 5.1, 7.54], [0.59, 3.06, 7.53], [3.24, 2.55, 7.53], [-2.07, 3.57, 7.55], [2.07, 3.57, 9.62], [-3.24, 4.6, 9.66], [-0.61, 4.08, 9.64], [-2.37, 2.04, 9.66], [4.73, 3.08, 9.64], [1.17, 6.11, 9.66], [0.31, 1.52, 9.65], [-0.37, 5.6, 11.73], [-1.17, 1.07, 11.73], [-4.69, 4.03, 11.73], [0.5, 3.05, 11.71], [2.35, 5.12, 11.77], [3.34, 2.52, 11.71], [-2.07, 3.58, 11.83], [2.06, 3.62, 14.15], [-2.34, 5.11, 14.08], [-3.25, 2.57, 14.08], [-0.61, 3.06, 14.09], [4.69, 4.05, 14.12], [0.36, 5.62, 14.11], [1.16, 1.07, 14.13], [-0.32, 1.54, 16.19], [-1.17, 6.12, 16.18], [-4.71, 3.09, 16.18], [3.25, 4.62, 16.2], [0.58, 4.09, 16.2], [2.38, 2.05, 16.2], [-2.07, 3.58, 16.23], [2.07, 3.58, 18.3], [-3.24, 2.56, 18.31], [-0.6, 3.07, 18.31], [-2.36, 5.11, 18.31], [1.18, 1.03, 18.32], [0.3, 5.63, 18.32], [4.72, 4.08, 18.32], [-1.18, 6.13, 20.46], [-0.3, 1.54, 20.46], [-4.72, 3.07, 20.45], [3.24, 4.6, 20.47], [0.59, 4.09, 20.47], [2.36, 2.05, 20.47], [-2.07, 3.58, 20.48], [2.06, 3.58, 22.55], [-3.24, 2.55, 22.59], [-0.59, 3.08, 22.59], [-2.37, 5.11, 22.59], [0.31, 5.62, 22.59], [1.17, 1.04, 22.59], [4.71, 4.07, 22.59], [1.49, 7.65, 3.25], [5.02, 4.62, 3.25], [5.88, 9.2, 3.25], [9.43, 6.13, 3.26], [6.79, 6.65, 3.26], [8.56, 8.68, 3.26], [4.13, 7.15, 3.3], [8.26, 7.15, 5.36], [3.83, 5.62, 5.38], [5.6, 7.66, 5.38], [2.95, 8.17, 5.38], [6.5, 5.11, 5.39], [7.37, 9.7, 5.39], [10.91, 6.65, 5.39], [5.89, 9.19, 7.53], [5.02, 4.61, 7.52], [1.48, 7.65, 7.53], [8.56, 8.68, 7.54], [6.79, 6.64, 7.54], [9.44, 6.13, 7.54], [4.13, 7.15, 7.56], [8.26, 7.15, 9.62], [2.96, 8.17, 9.66], [5.6, 7.65, 9.67], [3.83, 5.62, 9.66], [10.9, 6.66, 9.66], [7.36, 9.69, 9.66], [6.51, 5.11, 9.66], [5.83, 9.18, 11.74], [5.04, 4.65, 11.73], [1.52, 7.6, 11.74], [6.8, 6.62, 11.77], [8.54, 8.69, 11.77], [9.45, 6.14, 11.77], [4.13, 7.14, 11.83], [8.26, 7.16, 14.02], [3.86, 8.69, 14.08], [2.95, 6.15, 14.09], [5.6, 6.63, 14.08], [10.87, 7.62, 14.11], [6.56, 9.2, 14.11], [7.35, 4.67, 14.11], [5.89, 5.12, 16.18], [5.03, 9.7, 16.18], [1.49, 6.67, 16.18], [9.43, 8.19, 16.18], [6.79, 7.66, 16.18], [8.57, 5.63, 16.18], [4.13, 7.16, 16.23], [8.26, 7.16, 18.29], [2.95, 6.14, 18.31], [5.61, 6.65, 18.31], [3.83, 8.69, 18.31], [7.38, 4.61, 18.32], [6.5, 9.2, 18.32], [10.91, 7.66, 18.32], [5.02, 9.71, 20.45], [5.9, 5.11, 20.46], [1.48, 6.65, 20.46], [9.44, 8.18, 20.46], [6.79, 7.67, 20.46], [8.56, 5.63, 20.46], [4.13, 7.16, 20.48], [8.26, 7.16, 22.55], [2.96, 6.13, 22.59], [5.6, 6.65, 22.59], [3.83, 8.68, 22.59], [6.51, 9.2, 22.59], [7.37, 4.62, 22.59], [10.9, 7.65, 22.59], [-4.71, 11.22, 3.25], [-1.17, 8.19, 3.25], [-0.32, 12.77, 3.25], [3.24, 9.7, 3.26], [0.59, 10.23, 3.26], [2.37, 12.26, 3.26], [-2.07, 10.73, 3.3], [2.06, 10.73, 5.36], [-2.36, 9.2, 5.38], [-0.59, 11.24, 5.38], [-3.24, 11.75, 5.38], [0.3, 8.68, 5.39], [1.18, 13.28, 5.39], [4.72, 10.22, 5.39], [-0.3, 12.77, 7.52], [-1.18, 8.18, 7.53], [-4.72, 11.23, 7.52], [2.36, 12.26, 7.54], [0.59, 10.22, 7.54], [3.24, 9.7, 7.54], [-2.06, 10.72, 7.55], [2.06, 10.72, 9.62], [-3.24, 11.74, 9.65], [-0.59, 11.22, 9.66], [-2.37, 9.2, 9.66], [4.71, 10.23, 9.66], [1.18, 13.26, 9.66], [0.31, 8.68, 9.67], [-0.35, 12.76, 11.72], [-1.16, 8.24, 11.74], [-4.68, 11.19, 11.73], [0.6, 10.2, 11.77], [2.35, 12.26, 11.77], [3.25, 9.71, 11.77], [-2.07, 10.72, 11.83], [2.07, 10.74, 14.02], [-2.33, 12.26, 14.09], [-3.25, 9.73, 14.08], [-0.6, 10.21, 14.08], [4.68, 11.2, 14.11], [0.36, 12.77, 14.11], [1.16, 8.25, 14.11], [-0.31, 8.69, 16.18], [-1.17, 13.28, 16.18], [-4.71, 10.24, 16.18], [3.24, 11.76, 16.18], [0.59, 11.24, 16.18], [2.37, 9.21, 16.18], [-2.06, 10.74, 16.22], [2.07, 10.74, 18.29], [-3.24, 9.71, 18.31], [-0.59, 10.23, 18.31], [-2.36, 12.27, 18.31], [1.18, 8.19, 18.32], [0.3, 12.78, 18.32], [4.72, 11.24, 18.32], [-1.18, 13.28, 20.46], [-0.3, 8.69, 20.45], [-4.72, 10.23, 20.45], [3.24, 11.76, 20.47], [0.59, 11.24, 20.46], [2.36, 9.2, 20.46], [-2.06, 10.73, 20.48], [2.06, 10.73, 22.55], [-3.24, 9.71, 22.59], [-0.59, 10.23, 22.59], [-2.37, 12.26, 22.59], [0.32, 12.78, 22.59], [1.17, 8.2, 22.59], [4.71, 11.23, 22.59], [1.96, 3.02, 12.57]]}, "run_times": ["search for forms and paths on the learned potential PET-MAD, 11 runs (96 to 253 atoms): 2 to 1,434 s each on 8 vCPUs (AMD EPYC, Intel Xeon).", "search for forms and paths on the learned potential PET-MAD (253 atoms): 4,806 s on 16 vCPUs (AMD EPYC).", "force constants on the learned potential PET-MAD, from which DFT's optimiser starts, 5 runs (252 to 253 atoms): 133 to 196 s each on 8 vCPUs (Intel Xeon).", "r²SCAN relaxations of forms, paths and saddles in the DFT code, 7 runs (252 to 253 atoms): 38 to 97 s each on one H100.", "r²SCAN single point, with a search for lower electronic states, in the DFT code, 9 runs (252 to 253 atoms): 98 to 108 s each on one H100.", "PBEsol stresses of the perfect crystal, for its lattice, in the DFT code (2 atoms): 13 s on 16 vCPUs (AMD EPYC).", "PBEsol single point, with a search for lower electronic states, in the DFT code, 4 runs (252 to 253 atoms): 51 to 62 s each on one H100.", "RPBE stresses of the perfect crystal, for its lattice, in the DFT code (2 atoms): 13 s on 16 vCPUs (AMD EPYC).", "RPBE single point, with a search for lower electronic states, in the DFT code, 4 runs (252 to 253 atoms): 55 to 71 s each on one H100.", "r²SCAN relaxations of forms, paths and saddles in the DFT code, 3 runs (96 to 97 atoms): 325 to 997 s each on 8 vCPUs (AMD EPYC, Intel Xeon).", "r²SCAN single point, with a search for lower electronic states, in the DFT code, 4 runs (96 to 97 atoms): 584 to 987 s each on 8 vCPUs (AMD EPYC, Intel Xeon).", "PBEsol single point, with a search for lower electronic states, in the DFT code, 4 runs (96 to 97 atoms): 355 to 1,461 s each on 8 vCPUs (AMD EPYC, Intel Xeon).", "RPBE single point, with a search for lower electronic states, in the DFT code, 4 runs (96 to 97 atoms): 338 to 732 s each on 8 vCPUs (AMD EPYC, Intel Xeon)."]}